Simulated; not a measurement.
{"material": "amorphous Si₅₈Sc₁₉Y₁₇Ti₆ oxide", "family": "silicate, aluminate and oxynitride glasses", "design": {"Al": 0, "Mg": 0, "Sr": 0, "La": 0, "Y": 17, "Sc": 19, "Ta": 0, "Ti": 6, "nitrogen": 0}, "nominal_atomic_percent": {"Si": 20.57, "Sc": 6.74, "Y": 6.03, "Ti": 2.13, "O": 64.54}, "method": "One small cell of this glass, which a learned potential quenched from the melt. r²SCAN in the DFT code relaxed the atoms without spin, in a cell whose volume the potential had set, and HSE06 was run on the result. A gap lies between a cell's highest filled and lowest empty levels at Γ, so tail and defect states count. The formation energy is from the elements' crystals and O₂ and N₂ molecules, with no correction. The quench is many orders of magnitude faster than any real melt's, and the glass has no hydrogen or pores, so a deposited film may be denser or lighter. This composition may crystallise or unmix when it is really melted.", "check_against_measurements": "None of these values has been checked against measurements.", "atoms_in_the_cell": {"O": 51, "Sc": 5, "Si": 16, "Ti": 2, "Y": 5}, "shows_crystalline_order": false, "formation_energy_ev_per_atom": -3.201, "r2scan_gap_ev": 3.246, "hse06_gap_ev": 4.531, "relaxation": {"converged": true, "steps": 8, "energy_change_ev": -0.178, "largest_force_left_ev_per_angstrom": 0.031}, "structure_from_the_learned_potential": {"cubic_cell_side_angstrom": 10.295, "positions_angstrom": {"O": [[1.553, 5.98, 8.086], [4.18, 7.883, 7.019], [4.053, 9.747, 1.877], [8.2, 7.442, 2.439], [7.202, 4.917, 3.973], [5.601, 2.84, 7.524], [7.156, 0.908, 4.684], [2.907, 2.425, 3.377], [8.839, 5.852, 9.68], [10.234, 0.759, 5.076], [9.354, 4.65, 2.508], [3.011, 6.821, 2.064], [7.898, 2.578, 2.78], [6.956, 5.062, 8.016], [0.958, 8.593, 4.51], [1.35, 5.37, 0.259], [4.224, 8.71, 4.49], [1.556, 2.05, 6.619], [2.895, 10.102, 6.301], [9.431, 9.778, 2.893], [5.406, 10.234, 6.302], [4.811, 5.927, 0.317], [5.414, 2.217, 3.08], [7.915, 10.202, 7.132], [1.623, 0.204, 3.021], [2.646, 6.455, 5.425], [9.26, 2.425, 6.939], [3.098, 0.98, 8.692], [7.221, 8.573, 5.139], [0.142, 3.429, 9.011], [6.657, 0.23, 2.119], [5.087, 1.21, 0.212], [8.842, 8.817, 0.351], [0.504, 7.809, 1.857], [5.426, 6.2, 5.362], [2.461, 1.551, 0.863], [4.22, 5.23, 7.274], [0.385, 8.779, 7.696], [1.411, 4.957, 3.229], [3.898, 3.297, 9.727], [4.465, 3.432, 5.142], [0.01, 3.399, 4.786], [7.005, 4.608, 1.223], [8.034, 2.31, 9.365], [4.268, 4.576, 2.643], [5.931, 8.921, 0.168], [5.598, 6.97, 2.488], [0.56, 2.508, 2.365], [9.402, 5.927, 7.225], [10.114, 0.793, 8.836], [7.598, 7.65, 8.446]], "Sc": [[2.926, 8.724, 3.067], [5.944, 4.383, 6.298], [1.443, 0.204, 7.733], [8.876, 9.328, 8.607], [6.828, 6.986, 4.044]], "Si": [[8.115, 6.165, 8.185], [0.135, 2.197, 5.852], [4.465, 6.009, 1.914], [7.756, 4.214, 2.604], [4.292, 3.245, 3.561], [6.831, 1.429, 3.192], [9.4, 2.229, 8.568], [3.597, 1.731, 10.029], [0.238, 3.823, 3.259], [4.043, 6.442, 6.19], [9.288, 8.51, 1.867], [0.334, 9.963, 3.965], [4.179, 9.173, 6.015], [7.024, 10.015, 5.825], [5.421, 10.101, 1.097], [1.93, 1.683, 2.355]], "Ti": [[1.257, 6.147, 1.879], [0.179, 5.215, 9.01]], "Y": [[6.302, 3.393, 9.585], [0.816, 7.164, 6.309], [3.904, 1.859, 6.692], [3.306, 5.306, 9.207], [6.985, 7.127, 0.521]]}}, "structure_relaxed_by_dft": {"cubic_cell_side_angstrom": 10.295, "positions_angstrom": {"O": [[1.547, 6.003, 8.065], [4.168, 7.837, 7.026], [4.046, 9.745, 1.884], [8.149, 7.452, 2.448], [7.177, 4.884, 4.003], [5.624, 2.835, 7.521], [7.088, 0.901, 4.705], [2.892, 2.441, 3.396], [8.825, 5.815, 9.682], [10.209, 0.794, 5.021], [9.318, 4.631, 2.52], [3.048, 6.848, 2.079], [7.894, 2.554, 2.826], [6.944, 5.087, 8.014], [0.969, 8.617, 4.532], [1.367, 5.38, 0.248], [4.264, 8.714, 4.529], [1.538, 2.023, 6.615], [2.908, 10.082, 6.338], [9.441, 9.751, 2.882], [5.419, 10.203, 6.374], [4.79, 5.929, 0.299], [5.401, 2.23, 3.03], [7.965, 10.216, 7.108], [1.642, 0.199, 3.023], [2.631, 6.445, 5.416], [9.236, 2.454, 6.897], [3.111, 1.002, 8.708], [7.227, 8.556, 5.163], [0.189, 3.475, 8.893], [6.64, 0.218, 2.138], [5.083, 1.224, 0.234], [8.856, 8.779, 0.356], [0.441, 7.71, 1.899], [5.411, 6.181, 5.359], [2.467, 1.573, 0.872], [4.201, 5.19, 7.251], [0.381, 8.791, 7.7], [1.394, 4.926, 3.169], [3.899, 3.314, 9.725], [4.495, 3.404, 5.14], [0.037, 3.441, 4.792], [6.968, 4.575, 1.257], [8.084, 2.375, 9.357], [4.26, 4.588, 2.643], [5.909, 8.947, 0.161], [5.597, 6.985, 2.464], [0.54, 2.487, 2.367], [9.407, 5.931, 7.244], [10.136, 0.826, 8.797], [7.615, 7.668, 8.437]], "Sc": [[2.977, 8.746, 3.121], [5.969, 4.356, 6.293], [1.467, 0.195, 7.753], [8.895, 9.339, 8.594], [6.79, 6.981, 4.051]], "Si": [[8.117, 6.179, 8.2], [0.131, 2.205, 5.83], [4.488, 6.002, 1.895], [7.725, 4.187, 2.629], [4.288, 3.25, 3.556], [6.803, 1.421, 3.204], [9.418, 2.259, 8.522], [3.607, 1.755, 10.04], [0.213, 3.814, 3.238], [4.029, 6.415, 6.173], [9.262, 8.479, 1.878], [0.336, 9.969, 3.952], [4.193, 9.152, 6.068], [7.024, 9.998, 5.843], [5.418, 10.111, 1.11], [1.929, 1.679, 2.363]], "Ti": [[1.337, 6.155, 1.862], [0.176, 5.246, 8.992]], "Y": [[6.334, 3.43, 9.599], [0.797, 7.167, 6.293], [3.935, 1.85, 6.693], [3.293, 5.302, 9.173], [6.985, 7.175, 0.51]]}}, "run_times": ["a learned potential's quench at 7 K/ps in LAMMPS, 4 melts to a run, 4 runs (398 to 400 atoms): 2,798 to 2,811 s each on 4 vCPUs (Intel Xeon).", "a learned potential's quench of 6 small cells in LAMMPS (79 atoms): 153 s on 4 vCPUs (Intel Xeon).", "r²SCAN relaxation, 6 runs (79 atoms): 37 to 131 s each on 16 vCPUs (Intel Xeon).", "r²SCAN single point, 6 runs (79 atoms): 7 to 12 s each on 16 vCPUs (Intel Xeon).", "HSE06 single point, 6 runs (79 atoms): 13 to 26 s each on 16 vCPUs (AMD EPYC, Intel Xeon)."]}